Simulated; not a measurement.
{"film": "amorphous In–Ga–Zn oxide (In:Ga:Zn = 2:1:1)", "defect": "one H in an oxygen vacancy", "series": "Single H atoms in oxygen vacancies in amorphous In–Ga–Zn oxide (In:Ga:Zn = 2:1:1), from site to site", "method": "Plane-wave PAW DFT in our DFT code, at the one k-point (¼, ¼, ¼) and at the film's own fixed lattice. r²SCAN found the structures, with the middle of a smooth cutoff at 330 eV in the searches and then at 540 eV. HSE06, DD-PBE0 and HISS are single points at those structures, at 510 eV. DD-PBE0 has 1/ε∞ = 0.267 of exact exchange, by the film's calculated ε∞, and HISS is a double range-separated hybrid. An even number of electrons was relaxed without spin, and then tested for a lower magnetic state in r²SCAN, but in the hybrids only at saddles with a narrow gap. \"HSE06, relaxed\" is no single point, but has each structure converged again in HSE06. At each charge DFT relaxed starting structures about the site, and for a full shell that stayed there a learned potential proposed more. The lowest form at the site was taken, which needn't be the lowest in the cell. Where hops were searched, it then settled, step by step, into any lower minimum that it reaches with its electrons kept, either over less than 0.2 eV or, if that minimum is no hop away, by a way no higher than its lowest hop. Values are for the settled form unless they say otherwise. Only forms with the H on metal were searched, and a hydroxyl beside trapped electrons may lie lower. Further electrons count as the defect's if a metal within 4.2 Å of the H has a good share of them, so their trap may be a new bond beside it. Some starts at −1 moved metals or an O by 1 to 3 Å to make room for one, and how fast such a form arises is unknown. The learned potential followed up only the first round of those starts, and only where that gave a new or lower form. A hop moves an O or H by over 1.5 Å to another site, or changes what an H is bonded to. It keeps any trapped electrons at every minimum and saddle on its way, and in r²SCAN has a barrier back of at least 0.15 eV. Its barrier is r²SCAN's highest saddle over the start, with no zero-point energy or correction for images. Where it has several, those within 0.1 eV of that one were tested too, and some lower ones, as where its prefactor is large. Its rate adds the waiting time over any of them that lengthens the wait by a quarter or more in some method. An untested one may still be the slowest. A rate is along that one way, and counts no time in any minimum but the start. A hop's end may fall further. A single hop may be undone, so these aren't the activation energies of diffusion. Climbing-image nudged elastic bands (NEBs) ran towards the likeliest neighbouring minima. A saddle was sought at each hump, and any that converged was relaxed down both sides, until saddles, or NEBs with no hump, joined the two ends, or a few rounds had run. The lowest hops found are given, with each sort of end in turn. Rates are from harmonic transition-state theory with quantum modes and no thermal expansion, times Skodje and Truhlar's tunnelling factor for a parabolic barrier. A prefactor is one saddle's rate divided by exp(−barrier/kT), so it includes the zero-point energy, which the barrier leaves out. Every method's rate has r²SCAN's prefactor, in which any other mode within 15 cm⁻¹ of zero counts as 15. The modes are the whole cell's, at the lower cutoff. Structures and charges are r²SCAN's. In, Ga and Zn count as bonded to O within 2.65, 2.35 and 2.5 Å, and to H within 2.45, 2.2 and 2.25. A bond to O is broken or made if it passes that by 0.15 Å on both sides. Coordinates are in Å from the O, the vacant site, the H or the middle of two H.", "film's_making": "The film is modelled by 8 cubic, periodic and stoichiometric cells of 171 atoms, with no surface and no hydrogen of their own. A learned potential cooled each from a melt, at 10 K/ps from 1,900 to 700 K, at no pressure. r²SCAN relaxed the cells to zero pressure, though a cube keeps a shear stress of about 1 GPa, and aged them: it put a vacancy (neutral, and +2) or a proton at each O, or a hydride beside each metal atom, relaxed, undid that and relaxed again, and kept any form that was over 0.04 eV lower with no O–O or metal–metal bond. A wider search can still find lower ones. A sputtered or ALD film isn't made so, and its structure may differ.", "known_errors": "At 34 sites r²SCAN's search was repeated with twice the effort and another seed. Of their 50 lowest barriers, 37 stayed within 0.05 eV. The rest moved by a median of 24%, and three several-fold, mostly as the defect began in another form. At the full cutoff and with opposite finite differences, 12 hops' r²SCAN prefactors moved by 0.08 of a decade (root mean square; 20%), but the harmonic approximation itself wasn't tested. Converged again in cells eight times as large, in r²SCAN at the lower cutoff, 61 barriers moved by 0.10 eV (root mean square; 12% of their mean), and most where the defect rearranges the film widely. Nine more had saddles whose filled level lay over r²SCAN's conduction edge or within 0.3 eV of it, and at least four of those ionised. Even with their electrons kept at the defect, the nine fell by 25% on average (17% in HSE06 at those structures), and two by over 75%. At the same structures, 31 r²SCAN barriers differed in VASP by 0.05 eV (root mean square; 6%). Against the RPA at the same structures, 36 barriers of defects with H were on average 12% lower in r²SCAN, and 7 to 8% in HSE06 and DD-PBE0, while HISS's scattered by 12%. For 24 of bare vacancies, the root mean square difference was 5% in HSE06 and DD-PBE0, 10% in r²SCAN and 14% in HISS.", "lab_check": "We found no measured barrier or rate that is known to be this defect's, so these values are unchecked. Models of films' anneals and transistors' drift that were built on like calculations have missed their tests against measurements.", "cell": {"atoms": "In36 Ga18 Zn18 O99", "side_Å": 13.0, "film's_density_g/cm³": 6.1}, "site": "cell 4, site 151 (Ga2Zn), an O that was chosen at random, apart from its cell's others", "charges": [{"charge": "+1", "start": {"vacant_O_site_in_the_perfect_film": {"its_metals_(and_how_many_O_each_has)": "Ga at 1.86 Å (5 O), Zn at 1.92 Å (4 O), Ga at 1.95 Å (5 O)", "Bader_charge_e": -1.32, "electron's_potential_energy_over_the_mean_at_O_eV": -0.12}, "hydrogen_is": "H on metal", "hydrogen": [{"nearest_O_Å": 2.575, "its_metals": "Ga at 1.67 Å (4 O), Zn at 1.78 Å (3 O)", "Bader_charge_e": -0.47}]}, "search": "36 relaxations at neighbouring places, 31 NEBs and 46 saddles", "hops": [{"hop": "from H on metal to a hydroxyl", "saddles_on_the_way": 1, "H_moves_Å": [1.87], "film's_change": {"furthest_move": "Zn by 0.69 Å", "move_over_0.5_Å": "1 Zn", "bonds_broken": "1 Zn–O", "bonds_made": "1 Zn–O"}, "saddle": {"its_unstable_mode_moves_most": "H", "hydrogen": [{"nearest_O_Å": 1.307, "next_O_Å": 2.43, "between_those_O_Å": 2.73, "nearest_O's_metals": "Ga at 1.91 Å (4 O), Zn at 1.98 Å (4 O), Ga at 2.09 Å (6 O)", "its_metals": "Zn at 1.82 Å (3 O), Ga at 1.92 Å (4 O)", "Bader_charge_e": 0.02}], "atoms_within_3.5_Å_of_the_moving_H_xyz": "H 0.00 0.00 0.00; O -0.59 1.09 -0.43; Zn -0.82 -1.41 -0.81; Ga 1.64 -0.41 0.90; Zn 1.11 1.68 -1.26; O 0.80 1.26 1.91; Ga -0.75 2.33 1.24; O -2.40 -1.29 0.47; O 2.56 1.12 -0.04; Ga -2.23 1.71 -1.18; O -1.97 1.19 2.13; Ga -2.21 -0.60 2.24; O -1.29 -1.10 -2.73; O -0.68 -1.46 2.89; O 1.19 0.84 -2.99; O 2.94 -1.61 -0.05", "imaginary_wavenumber_cm⁻¹": 1344}, "end": {"hydrogen_is": "a hydroxyl", "hydrogen": [{"nearest_O_Å": 0.98, "next_O_Å": 2.46, "between_those_O_Å": 2.73, "nearest_O's_metals": "Ga at 1.95 Å (4 O), Zn at 2.02 Å (4 O), Ga at 2.11 Å (6 O)", "Bader_charge_e": 0.53}], "trapped_electrons": {"of_the_highest_filled_level": "Ga with 4 O has 21% (and gains 0.71 e), Zn with 3 O has 15% (and gains 0.43 e)", "closest_of_those_metals": "Ga–Zn at 2.88 Å, against 3.36 in the perfect film"}}, "end_over_the_start_eV": {"r²SCAN": 1.17, "HSE06": 1.17, "DD-PBE0": 1.2, "HISS": 1.46, "HSE06, relaxed": 1.17}, "barrier_eV": {"r²SCAN": 1.6, "HSE06": 1.67, "DD-PBE0": 1.71, "HISS": 1.95, "HSE06, relaxed": 1.67}, "barrier's_range_across_methods": {"eV": 0.35, "percent_of_their_mean": 20}, "zero-point_change_eV": -0.09, "rates": {"100 °C": {"prefactor_THz": 1100.0, "log10_of_the_rate_per_second": {"r²SCAN": -6.6, "HSE06": -7.5, "DD-PBE0": -8.0, "HISS": -11.3, "HSE06, relaxed": -7.6}, "range_in_decades": 4.7, "H's_rate_over_D's": 4.1}, "250 °C": {"prefactor_THz": 310.0, "log10_of_the_rate_per_second": {"r²SCAN": -0.9, "HSE06": -1.6, "DD-PBE0": -2.0, "HISS": -4.3, "HSE06, relaxed": -1.6}, "range_in_decades": 3.4, "H's_rate_over_D's": 2.3}, "400 °C": {"prefactor_THz": 190.0, "log10_of_the_rate_per_second": {"r²SCAN": 2.3, "HSE06": 1.8, "DD-PBE0": 1.5, "HISS": -0.3, "HSE06, relaxed": 1.8}, "range_in_decades": 2.6, "H's_rate_over_D's": 1.8}}}, {"hop": "from H on metal to a hydroxyl", "saddles_on_the_way": 1, "H_moves_Å": [2.54], "film's_change": {"furthest_move": "O by 0.40 Å", "bonds_broken": "1 Zn–O"}, "saddle": {"its_unstable_mode_moves_most": "H", "hydrogen": [{"nearest_O_Å": 1.486, "its_metals": "Zn at 1.66 Å (3 O), Ga at 2.16 Å (5 O)", "Bader_charge_e": -0.04}], "atoms_within_3.5_Å_of_the_moving_H_xyz": "H 0.00 0.00 0.00; O 0.17 -1.29 -0.72; Zn -0.68 1.51 -0.15; Ga 2.00 -0.69 -0.40; O 1.57 -1.17 1.48; Ga 0.12 -0.63 2.53; O 1.76 0.19 -2.13; In -0.21 -0.57 -2.71; O -1.21 1.32 -2.18; O -2.38 1.16 1.00; O -1.33 -1.60 1.98; Zn -2.82 -0.70 0.50; Ga 1.88 1.93 1.45; In -0.63 -3.05 0.34; O 3.03 0.73 0.46; O -2.39 -2.38 -0.59; O -0.62 3.44 -0.01", "imaginary_wavenumber_cm⁻¹": 1048}, "end": {"hydrogen_is": "a hydroxyl", "hydrogen": [{"nearest_O_Å": 0.972, "next_O_Å": 2.54, "between_those_O_Å": 3.13, "nearest_O's_metals": "Ga at 2.09 Å (5 O), In at 2.20 Å (6 O), In at 2.27 Å (6 O)", "Bader_charge_e": 0.52}], "trapped_electrons": {"of_the_highest_filled_level": "Ga with 4 O has 21% (and gains 0.68 e), Zn with 3 O has 18% (and gains 0.44 e)", "closest_of_those_metals": "Ga–Zn at 2.69 Å, against 3.36 in the perfect film"}}, "end_over_the_start_eV": {"r²SCAN": 0.56, "HSE06": 0.56, "DD-PBE0": 0.59, "HISS": 0.81, "HSE06, relaxed": 0.56}, "barrier_eV": {"r²SCAN": 1.65, "HSE06": 1.82, "DD-PBE0": 1.86, "HISS": 2.14, "HSE06, relaxed": 1.81}, "barrier's_range_across_methods": {"eV": 0.49, "percent_of_their_mean": 26}, "zero-point_change_eV": -0.09, "rates": {"100 °C": {"prefactor_THz": 440.0, "log10_of_the_rate_per_second": {"r²SCAN": -7.6, "HSE06": -9.9, "DD-PBE0": -10.5, "HISS": -14.2, "HSE06, relaxed": -9.8}, "range_in_decades": 6.6, "H's_rate_over_D's": 2.8}, "250 °C": {"prefactor_THz": 190.0, "log10_of_the_rate_per_second": {"r²SCAN": -1.6, "HSE06": -3.2, "DD-PBE0": -3.7, "HISS": -6.3, "HSE06, relaxed": -3.1}, "range_in_decades": 4.7, "H's_rate_over_D's": 1.9}, "400 °C": {"prefactor_THz": 140.0, "log10_of_the_rate_per_second": {"r²SCAN": 1.8, "HSE06": 0.5, "DD-PBE0": 0.2, "HISS": -1.9, "HSE06, relaxed": 0.6}, "range_in_decades": 3.7, "H's_rate_over_D's": 1.7}}}, {"hop": "from H on metal to a hydroxyl", "saddles_on_the_way": 1, "H_moves_Å": [2.39], "film's_change": {"furthest_move": "O by 0.44 Å", "bonds_broken": "1 Zn–O", "bonds_made": "1 Zn–O"}, "saddle": {"its_unstable_mode_moves_most": "H", "hydrogen": [{"nearest_O_Å": 1.426, "next_O_Å": 2.45, "between_those_O_Å": 2.77, "nearest_O's_metals": "Ga at 1.87 Å (4 O), Ga at 2.00 Å (5 O), In at 2.31 Å (6 O)", "its_metals": "Zn at 1.79 Å (3 O)", "Bader_charge_e": -0.01}], "atoms_within_3.5_Å_of_the_moving_H_xyz": "H 0.00 0.00 0.00; O 0.55 -0.63 -1.15; Zn -1.68 0.36 0.48; Ga 0.99 -1.94 0.30; Ga 0.78 0.71 1.98; O 2.12 -0.49 1.13; Ga 1.32 0.70 -2.21; O -2.31 -0.05 -1.36; O -0.68 -2.71 -0.21; Zn 0.12 2.81 -0.13; O 0.20 2.13 -1.93; O -1.62 2.35 0.63; In -1.26 -1.80 -1.99; O 1.65 2.24 1.04; O 0.51 -2.29 2.14", "imaginary_wavenumber_cm⁻¹": 1290}, "end": {"hydrogen_is": "a hydroxyl", "hydrogen": [{"nearest_O_Å": 0.979, "next_O_Å": 2.18, "between_those_O_Å": 2.87, "nearest_O's_metals": "Ga at 1.92 Å (4 O), Ga at 2.19 Å (5 O), In at 2.37 Å (6 O)", "Bader_charge_e": 0.55}], "trapped_electrons": {"of_the_highest_filled_level": "Ga with 4 O has 21% (and gains 0.69 e), Zn with 3 O has 18% (and gains 0.43 e)", "closest_of_those_metals": "Ga–Zn at 2.68 Å, against 3.36 in the perfect film"}}, "end_over_the_start_eV": {"r²SCAN": 0.84, "HSE06": 0.82, "DD-PBE0": 0.85, "HISS": 1.07, "HSE06, relaxed": 0.82}, "barrier_eV": {"r²SCAN": 1.71, "HSE06": 1.81, "DD-PBE0": 1.85, "HISS": 2.15, "HSE06, relaxed": 1.8}, "barrier's_range_across_methods": {"eV": 0.44, "percent_of_their_mean": 24}, "zero-point_change_eV": -0.09, "rates": {"100 °C": {"prefactor_THz": 1000.0, "log10_of_the_rate_per_second": {"r²SCAN": -8.0, "HSE06": -9.4, "DD-PBE0": -10.0, "HISS": -14.0, "HSE06, relaxed": -9.4}, "range_in_decades": 5.9, "H's_rate_over_D's": 4.0}, "250 °C": {"prefactor_THz": 290.0, "log10_of_the_rate_per_second": {"r²SCAN": -2.0, "HSE06": -3.0, "DD-PBE0": -3.4, "HISS": -6.2, "HSE06, relaxed": -2.9}, "range_in_decades": 4.2, "H's_rate_over_D's": 2.2}, "400 °C": {"prefactor_THz": 190.0, "log10_of_the_rate_per_second": {"r²SCAN": 1.5, "HSE06": 0.7, "DD-PBE0": 0.4, "HISS": -1.8, "HSE06, relaxed": 0.8}, "range_in_decades": 3.3, "H's_rate_over_D's": 1.8}}}]}], "note_on_the_runs": "A run of rough relaxations has up to four, with the time of all and the steps of the longest.", "run_times": ["rough r²SCAN relaxations of a search, in our DFT code, 9 runs (171 atoms): 310 to 600 s each on 8 vCPUs (AMD EPYC).", "rough r²SCAN bands, with their saddles and descents, in our DFT code, 31 runs (171 atoms): 229 to 3,150 s each on 8 vCPUs (AMD EPYC, Intel Xeon).", "r²SCAN saddle search and single point, in our DFT code, 3 runs (171 atoms): 316 to 482 s each on 8 vCPUs (AMD EPYC).", "single points in HSE06, DD-PBE0, HISS, with the search for lower states, in our DFT code, 6 runs (171 atoms): 40 to 60 s each on one H200.", "HSE06 saddle search and single point, in our DFT code, 3 runs (171 atoms): 28 to 38 s each on one H200.", "r²SCAN relaxation and single point, in our DFT code, 3 runs (171 atoms): 264 to 290 s each on 8 vCPUs (AMD EPYC).", "HSE06 relaxation and single point, in our DFT code (171 atoms): 29 s on one H100.", "the whole cell's rough r²SCAN force constants, by finite differences, in our DFT code, 4 runs (171 atoms): 194 to 217 s each on one H200.", "HSE06 relaxation and single point, in our DFT code, 2 runs (171 atoms): 22 to 34 s each on one H200."]}